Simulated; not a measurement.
{"formula": "Ti5V7", "space_group": "P-3m1", "property": "a calculation that gave no result", "of": {"calculation": "magnetocrystalline anisotropy", "settings": {"functional": "r2SCAN", "self-consistent": false}}, "method": {"name": "magnetocrystalline anisotropy, for the crystal as relaxed in r²SCAN", "program": "dft"}, "notes": ["The remaining notes are on the crystal's structure and ground state.", "r²SCAN can give a metal moments that are too large, or that the real one lacks, and can choose the wrong order."], "caution": "The crystal's structure or ground state is in some doubt; see the notes after the results.", "structure": {"cell": {"a": 5.054, "c": 8.339}, "sites": [["Ti", "1a", 0, 0, 0], ["Ti", "2d", "1/3", "2/3", 0.0608], ["Ti", "2d", "1/3", "2/3", 0.4406], ["V", "1b", 0, 0, 0.5], ["V", "6i", 0.1729, 0.8271, 0.742]], "relaxed_in": "r²SCAN", "starting_structure": "a guess, made by putting other elements into another crystal's structure, and relaxing or resizing it with learned potentials"}, "ground_state": {"method": "r²SCAN", "program": "dft", "energy_above_hull_meV_per_atom": 129, "magnetic_order": "antiferromagnetic", "kind_of_order_is_decided_in_this_method": false}, "notes_on_the_results": {"notes": ["The anisotropy is not settled, since the spins' response to spin–orbit coupling comes out unstable. An unstable response may be the method's fault, or the calculated collinear order may be no minimum.", "The remaining notes are on the crystal's structure and ground state.", "The magnetic order is undecided, since the lowest states are too close to rank with confidence.", "In its magnetic order, a distortion strains the crystal by up to 1.0% and shifts atoms by up to 0.02 Å, which is averaged out in the structure that is given."]}, "run_times": {"this_calculation": ["r²SCAN single point with force-theorem magnetic anisotropy, stopped by an error, 3 runs (24 atoms, 135 k-points, spin-polarised): 1.7 to 5.0 min each on 16 vCPUs (AMD EPYC), summing to 9.2 min."]}}